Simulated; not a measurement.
{"formula": "Cu2SnCl6", "space_group": "R3", "property": "band gap", "method": {"name": "HSE06, without phonons or spin–orbit coupling, but for the values that name the coupling", "program": "dft", "known_error": "In our tests on 80 compounds of Cu or Ag, HSE06 missed the measured gap by 0.35 eV on average, and was usually too narrow."}, "notes": ["HSE06's band edges were sought on its k-mesh, at points where the ground state's bands lie at or near their edges, and where its own levels pointed to a narrower gap. So a place that symmetry doesn't fix is usually taken from those bands, and is only rough.", "The change that spin–orbit coupling makes to the gap is from HSE06 made self-consistent with it.", "Coordinates of k are in the reciprocal axes of the conventional cell."], "caution": "The crystal's structure or ground state is in some doubt; see the notes after the results.", "values": {"band_gap_eV": 2.17, "gap_type": "indirect, but nearly direct", "valence_top_at": "near k = (0, 0, 0.6)", "conduction_bottom_at": "Γ", "least_direct_gap_eV": 2.18, "least_direct_gap_at": "Γ", "band_gap_with_spin_orbit_eV": 2.11, "least_direct_gap_with_spin_orbit_eV": 2.12}, "structure": {"cell": {"a": 6.345, "c": 17.567}, "sites": [["Cu", "3a", 0, 0, 0], ["Cu", "3a", 0, 0, 0.1516], ["Sn", "3a", 0, 0, 0.4085], ["Cl", "9b", 0.0088, 0.6883, 0.3255], ["Cl", "9b", 0.0131, 0.3259, 0.4897]], "relaxed_in": "r²SCAN+rVV10", "starting_structure": "a guess, made by putting other elements into another crystal's structure, and relaxing or resizing it with learned potentials"}, "ground_state": {"method": "r²SCAN+rVV10", "program": "dft", "energy_above_hull_meV_per_atom": 0, "band_gap_eV": 1.0, "band_gap_with_spin_orbit_eV": 0.93, "magnetic_order": "none"}, "notes_on_the_results": {"notes": ["At their nearest, the two edges' k-points lie 0.21 Å⁻¹ apart.", "The remaining notes are on the crystal's structure and ground state.", "Learned potentials relaxed some other structures of this formula and put them higher, and DFT didn't calculate them, so one may still be lower."]}, "run_times": {"this_property": ["HSE06 single point with band energies, 2 runs (9 atoms): 12 s (25 k-points, bands at 1 k-point) and 45 s (98 k-points, bands at 3 k-points) on 16 vCPUs (Intel Xeon).", "HSE06+SOC single point with band energies (9 atoms, 25 k-points, bands at 1 k-point): 2.1 min on 16 vCPUs (Intel Xeon).", "Together these used 49 vCPU-minutes."]}}